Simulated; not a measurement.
{"material": "P6₃/mmc Al₅C₃N(0001) on P-3m1 TiS₂(0001)", "family": "junctions of semiconductors and insulators", "design": {"substrate": "TiS2", "film": "Al5C3N", "fit": 1}, "method": "One abrupt interface between two stoichiometric slabs in vacuum, at 0 K, with the film strained to the substrate. Indices are on the axes of each space group's standard setting. Each crystal was relaxed beforehand in r²SCAN+rVV10 in VASP. The learned potential PET-MAD ranked its faces and endings, and with D3 chose the arrangement, and but for magnetic metals and some other magnets set the film's thinning and inner displacements and each slab's far face, which DFT holds as they are. r²SCAN+rVV10 in our DFT code (PAW, 480 eV, dipole correction) relaxed up to 6 Å on each side of the interface, and the same atoms of each slab alone, for up to three pairs of endings. The values are those of the pair with the highest work of separation less the cost of its two cuts, which is the potential's less what the bare slabs gain in DFT. Band edges are those of the unstrained bulk crystals in HSE06, plus any spin–orbit shift from r²SCAN in VASP, lined up by the atoms' potentials in each slab's middle, and followed to the interface along any field there.", "check_against_measurements": {"summary": "The valence offsets were compared with published measurements on 103 pairs, whatever face was measured, and the conduction offsets on 40, many of them derived from measured gaps. They were 0.91 and 0.93 eV off (root mean square). Half of the valence offsets were within 0.38 eV, but 19 missed by over 1 eV, and the worst by 3.9 eV. Sorted afterwards, those with a face that is said to be made neutral by a partly filled plane, or with a warning of a field, did no better than predicting no change, and those with a gap of over 6 eV were about 1.2 eV off. The work and the dipole are unchecked. About a fifth of the library was added after this comparison: most of its magnets, ordered alloys and semimetals, every crystal of over 24 atoms, and those with Pr, Nd or a noble gas.", "properties": {"valence offset": {"bar": "missed, with a mean error in a change of 0.92 eV, against a bar of 0.35 and 1.76 for predicting no change", "least_change_taken_as_resolved": "0.95 eV"}, "conduction offset": {"bar": "missed, with a mean error in a change of 0.70 eV, against a bar of 0.35 and 1.42 for predicting no change", "least_change_taken_as_resolved": "0.95 eV"}}}, "warnings": ["Nothing tests how far the two crystals would react in time, or whether this interface could be grown. Other faces, endings or oxygen contents can give very different values."], "caution": "Some of these results are doubtful; see the notes after them.", "substrate": {"formula": "TiS2", "space_group": "P-3m1", "lattice_lengths_A": [3.412, 3.412, 5.724], "face": "(0001)", "cells_in_the_ending": 1, "outer_planes_before_relaxing": "S, Ti at 1.4 Å, S at 2.8 Å", "on_the_relaxed_bare_face": "each element's outermost atom lies at a depth of 0.0 Å for S and 1.4 Å for Ti", "hse06_gap_eV": 0.61, "r2scan_rvv10_gap_without_spin_orbit_coupling_eV": 0.12, "spin_orbit_coupling_included": false, "bare_ionisation_energy_eV": 6.28, "bare_electron_affinity_eV": 5.67}, "film": {"formula": "Al5C3N", "space_group": "P6_3/mmc", "lattice_lengths_A": [3.322, 3.322, 20.757], "face": "(0001)", "cells_in_the_ending": 1, "outer_planes_before_relaxing": "AlC, Al at 2.2 Å", "on_the_relaxed_bare_face": "each element's outermost atom lies at a depth of 0.0 Å for Al, 0.2 Å for C and 8.3 Å for N", "note": "The lattice lengths are the unstrained crystal's, and the bare levels the strained film's.", "hse06_gap_eV": 2.3, "r2scan_rvv10_gap_without_spin_orbit_coupling_eV": 1.8, "spin_orbit_coupling_included": false, "bare_ionisation_energy_eV": 5.16, "bare_electron_affinity_eV": 2.86}, "fit": "1 cell of Al₅C₃N(0001) on 1 of TiS₂(0001), with [1-210] along [11-20], in 10.1 Å² and 30 atoms; the film is strained by +2.7% and +2.7% in the plane and −1.0% along its normal", "values": {"valence_offset_eV": -0.19, "conduction_offset_eV": 1.5, "work_of_separation_J_per_m2": 0.91, "shortest_distance_across_A": 2.52, "interface_dipole_eV": -1.31, "alignment": "straddling (type I), with the lower conduction edge in TiS₂ and the higher valence edge in TiS₂"}, "standard_errors": {}, "definitions": {"valence_offset_eV": "The film's valence edge less the substrate's.", "conduction_offset_eV": "The film's conduction edge less the substrate's.", "work_of_separation_J_per_m2": "The energy to part the interface into two relaxed slabs, with the film still strained.", "shortest_distance_across_A": "The shortest distance between an atom of the substrate and one of the film.", "interface_dipole_eV": "How far joining raises the film's levels against the substrate's, from where a common vacuum level puts them."}, "search": ["the learned potential PET-MAD, with D3's dispersion, relaxed 32 placings of 2 pairs of endings, and has a work of separation of 1.05 J/m² for this one", "TiS₂ ends, before relaxing and in one cell of its face, in S, Ti at 1.4 Å, S at 2.8 Å", "Al₅C₃N ends, before relaxing and in one cell of its face, in AlC, Al at 2.2 Å"], "other_endings": ["in the same DFT with Al₅C₃N ending in AlN, AlC at 2.1 Å, which ranks 0.29 J/m² behind: valence offset −0.07 eV, conduction offset +1.61 eV, dipole −0.81 eV and work of separation 0.62 J/m², with a bare ionisation energy of 5.55 eV for Al₅C₃N and Al–S nearest across (its joined cell's furthest atom, of Al, moved 0.08 Å; less sure, for a field in a slab and charge in r²SCAN's own bands)"], "bonding": "shortest distance across 2.52 Å (Al–S, the film's atom first); contacts within 1.17 times their covalent radii and 0.7 Å of both atoms' shortest: Al–S 9.9 per nm² at 2.52 Å", "structure": {"cell_A": [[3.412, 0.0, 0.0], [-1.706, 2.955, 0.0], [0.0, 0.0, 56.0]], "symbols": "S Ti S S Ti S S Ti S S Ti S Al N Al C Al C Al C Al Al N Al C Al C Al C Al", "substrate_atoms": 12, "positions_from_the_learned_potential_A": [[1.7, 0.98, 7.36], [1.7, 2.94, 8.77], [-0.0, 1.97, 10.17], [1.71, 0.98, 13.08], [0.0, 0.0, 14.49], [-0.0, 1.97, 15.89], [1.71, 0.98, 18.81], [0.0, 0.0, 20.21], [-0.0, 1.97, 21.62], [1.7, 0.98, 24.51], [1.7, 2.96, 25.89], [-0.01, 1.96, 27.34], [1.7, 0.99, 48.5], [-0.0, 1.98, 48.64], [0.0, 1.98, 46.64], [1.71, 0.99, 46.34], [1.7, 0.99, 44.42], [-0.0, 1.98, 43.44], [-0.0, 0.01, 42.46], [-0.0, 0.01, 40.54], [-0.0, 1.98, 40.27], [3.41, 0.01, 38.31], [-0.0, 1.98, 38.31], [-0.0, 1.98, 36.34], [-0.0, 0.01, 36.07], [3.41, 0.01, 34.14], [-0.0, 1.98, 33.2], [1.71, 0.99, 32.16], [1.7, 0.99, 30.24], [-0.0, 1.98, 29.88]], "relaxed_positions_A": [[1.7, 0.98, 7.36], [1.7, 2.94, 8.77], [-0.0, 1.97, 10.17], [1.71, 0.98, 13.08], [0.0, 0.0, 14.49], [0.0, 1.97, 15.89], [1.71, 0.98, 18.81], [0.0, 0.0, 20.21], [0.0, 1.97, 21.62], [1.71, 0.98, 24.52], [1.7, 2.96, 25.9], [-0.0, 1.97, 27.35], [1.7, 0.99, 48.51], [-0.0, 1.98, 48.65], [-0.0, 1.98, 46.65], [1.7, 0.99, 46.34], [1.7, 0.99, 44.43], [-0.01, 1.98, 43.45], [-0.01, 0.01, 42.47], [-0.01, 0.01, 40.55], [-0.01, 1.98, 40.28], [3.4, 0.01, 38.31], [-0.01, 1.98, 38.31], [-0.01, 1.98, 36.35], [-0.01, 0.01, 36.07], [3.41, 0.01, 34.15], [-0.01, 1.98, 33.18], [1.7, 0.99, 32.18], [1.7, 0.99, 30.24], [0.0, 1.97, 29.87]], "largest_force_eV_per_A": 0.056}, "notes_on_the_results": {"warnings": ["In the slab of Al₅C₃N, the elements' potentials have shifted from the bulk's by amounts that differ by 0.36 eV, and their mean places its edges.", "The joined cell has next to no gap in r²SCAN, so the offsets depend on how the states there are filled."]}, "run_times": ["structure search with the learned potential PET-MAD and D3 (30 atoms): 135 s on 16 vCPUs (AMD EPYC).", "r²SCAN+rVV10 potentials and edges of a bulk crystal in our DFT code, 2 runs (3 to 18 atoms): 9 to 10 s each on 16 vCPUs (AMD EPYC, Intel Xeon).", "HSE06 band edges of a bulk crystal in our DFT code, 2 runs (3 to 18 atoms): 8 to 12 s each on 16 vCPUs (AMD EPYC, Intel Xeon).", "r²SCAN+rVV10 relaxation of a slab in our DFT code, 5 runs (12 to 30 atoms): 25 to 93 s each on 16 vCPUs (Intel Xeon).", "r²SCAN+rVV10 single point of a slab in our DFT code, 5 runs (12 to 30 atoms): 10 to 49 s each on 16 vCPUs (Intel Xeon)."]}